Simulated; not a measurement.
{"series": "Adsorption of the chlorosilanes on hydroxylated bixbyite Y₂O₃(111), with 3.1 bridging OH per nm²", "what_changes": "the number of Cl", "about": "These values are gathered from the members' own records, and the series may have further members that aren't given here. A pair of members is compared in the methods that have both. The methods disagree on it if two put it in opposite orders, each by more than any stated margin, and it's otherwise too close to tell if one is within that margin. Signs are counted likewise. A percentage is null where the mean size is within the margin. Agreement between methods doesn't show that they're right.", "quantities": [{"quantity": "adsorption energy, in eV", "methods_and_checks": ["Plane-wave PAW DFT, with one adsorbate in a periodic slab's cell. A learned potential proposed the poses, r²SCAN+rVV10 relaxed the best, and the other functionals took its lowest structure, which they relaxed again on metals and left as it was elsewhere, so another form may be lower in them. Each value is for the lowest structure found in which the adsorbate stays whole, counted from the clean slab and the free adsorbate, and is negative for binding. A member that reacted in every start, or in effect in its lowest structure, is missing. Reactions weren't searched for and no barrier was calculated, so a member with no remark on a lower product may be only metastable too. Members can also differ in their cell, as each one's coverage shows, and unlike surfaces in their slab's thickness and in how fully they're ended."], "members": [{"member": "SiH4", "note": "0.5 per nm²; Si bonded to the surface's O at 1.78 Å; its class is unchecked against measurements", "r²SCAN+rVV10": -0.89, "rev-vdW-DF2": -0.64, "RPBE-D3": -0.49, "HSE06-D3": -1.04, "ωB97M-V": -0.88}, {"member": "SiHCl3", "note": "0.5 per nm²; Si bonded to the surface's O at 1.63 Å, hydrogen-bonded; the search also met a lower product of a reaction, at -3.52 eV in r²SCAN+rVV10; its class is unchecked against measurements", "r²SCAN+rVV10": -2.23, "rev-vdW-DF2": -1.88, "RPBE-D3": -1.59, "HSE06-D3": -2.48, "ωB97M-V": -2.26}, {"member": "SiCl4", "note": "0.5 per nm²; Si bonded to the surface's O at 1.63 Å, hydrogen-bonded; the search also met a lower product of a reaction, at -4.20 eV in r²SCAN+rVV10; its class is unchecked against measurements", "r²SCAN+rVV10": -2.07, "rev-vdW-DF2": -1.8, "RPBE-D3": -1.63, "HSE06-D3": -2.38, "ωB97M-V": -2.11}], "agreement": {"margin": 0.05, "all methods": {"on_each_member's_sign": {"agree": 3, "disagree": 0}, "on_each_pair's_order": {"agree": 2, "disagree": 0, "too_close_to_tell": 1}}, "rev-vdW-DF2 against r²SCAN+rVV10": {"on_each_member's_sign": {"agree": 3, "disagree": 0}, "on_each_pair's_order": {"agree": 3, "disagree": 0}, "mean_difference": 0.29, "mean_absolute_difference_as_percent_of_the_mean_size": 16.8, "mean_absolute_difference_in_changes_between_members_as_percent_of_their_mean_size": 7.5}, "RPBE-D3 against r²SCAN+rVV10": {"on_each_member's_sign": {"agree": 3, "disagree": 0}, "on_each_pair's_order": {"agree": 2, "disagree": 0, "too_close_to_tell": 1}, "mean_difference": 0.493, "mean_absolute_difference_as_percent_of_the_mean_size": 28.5, "mean_absolute_difference_in_changes_between_members_as_percent_of_their_mean_size": 17.9}, "HSE06-D3 against r²SCAN+rVV10": {"on_each_member's_sign": {"agree": 3, "disagree": 0}, "on_each_pair's_order": {"agree": 3, "disagree": 0}, "mean_difference": -0.237, "mean_absolute_difference_as_percent_of_the_mean_size": 13.7, "mean_absolute_difference_in_changes_between_members_as_percent_of_their_mean_size": 11.9}, "ωB97M-V against r²SCAN+rVV10": {"on_each_member's_sign": {"agree": 3, "disagree": 0}, "on_each_pair's_order": {"agree": 3, "disagree": 0}, "mean_difference": -0.02, "mean_absolute_difference_as_percent_of_the_mean_size": 1.5, "mean_absolute_difference_in_changes_between_members_as_percent_of_their_mean_size": 3.7}}}]}